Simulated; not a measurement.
{"property": "segregation of a dopant, solute or vacancy to a planar fault", "host": "Mo", "host_structure": "bcc", "fault": "coherent twin boundary on (1 1 2)", "guest": "La on a site of Mo", "series": ["Guests on sites of Mo at the coherent twin boundary on (1 1 2) in bcc Mo"], "definition": "A segregation energy is that of the cell with the guest at a site, less that with it at the reference, 9.0 Å from the fault's middle. A negative one means that the fault binds the guest. The crystal is mirrored across the boundary.", "method": "r²SCAN, with plane waves and PAW, in a fixed periodic cell of 168 sites, in which the faults lie 18 Å apart and the guest 8.9 Å from its images. The learned potential PET-MAD, which knows no charge, relaxed 15 starts, with the guest or its neighbours pushed off each site. r²SCAN relaxed every atom, from each ideal site, keeping each start's symmetry, with each grain's centre held sideways, and also the joint centre of the two twin planes. The plane waves faded out smoothly about a cutoff of 450 eV, with Gaussian smearing of 0.2 eV, and energies are taken to zero width. It was relaxed on 4×4×1 k-points, and its energy is on 7×7×2. The DFT code's search for lower electronic states ran on each final structure, on the coarser mesh, and included magnetic ones. PBEsol and RPBE repeated the main sites as single points on r²SCAN's structures, at 300 and 300 eV. The structures were scaled by 0.993 for PBEsol and 1.008 for RPBE, which brings the pure host to that functional's own volume. There is no spin–orbit coupling, and no vibration or temperature. Neighbours are listed out to 3.33 Å, or to 1.22 times the nearest one's distance if that is more.", "known_errors": "These segregation energies haven't been checked against measurements. Wider or longer cells, or denser k-meshes, moved the energies of ten substitutional solutes in nonmagnetic elemental metals by 0.005 eV (5%) on average, and at most by 0.02. Larger cells weren't tried in compounds. A search with three times the starts and no symmetry changed one of 13 cases drawn at random, none of them an interstitial, by over 0.01 eV. That was Ni in TiN, by 0.06, which can leave its site in several directions. A metal's expansion is an estimate, corrected by the finer mesh's stress and a guessed stiffness, and can differ by 0.05 Å from its relaxed structure's.", "segregation_energy_on_the_site_nearest_the_fault's_middle_eV": {"r2SCAN": -0.278, "PBEsol": -0.195, "RPBE": -0.272}, "agreement": "The methods agree on the sign. They span 0.083, or 33% of their mean size.", "lowest_site_near_the_fault": {"height_ang": -1.36, "segregation_energy_eV": {"r2SCAN": -0.595, "PBEsol": -0.489, "RPBE": -0.523}}, "sites": [{"height_ang": 0.0, "segregation_energy_eV": {"r2SCAN": -0.278, "PBEsol": -0.195, "RPBE": -0.272}, "r2SCAN": {"without_the_guest": {"neighbours_ang": "2 Mo at 2.729, 2 Mo at 2.762, 4 Mo at 2.767, 4 Mo at 3.171, 2 Mo at 3.186", "bader_charge_e": 0.0}, "neighbours_ang": "1 Mo at 2.820, 1 Mo at 2.837, 2 Mo at 2.853, 4 Mo at 2.865, 4 Mo at 3.239, 2 Mo at 3.275", "move_off_the_site_ang": 0.01, "bader_charge_e": 0.52, "segregation_on_the_coarser_mesh_eV": -0.282}}, {"height_ang": -1.36, "segregation_energy_eV": {"r2SCAN": -0.595, "PBEsol": -0.489, "RPBE": -0.523}, "r2SCAN": {"without_the_guest": {"neighbours_ang": "1 Mo at 2.698, 3 Mo at 2.711, 2 Mo at 2.729, 2 Mo at 2.767, 1 Mo at 3.130, 2 Mo at 3.143, 2 Mo at 3.171", "bader_charge_e": -0.02}, "neighbours_ang": "1 Mo at 2.720, 1 Mo at 2.817, 2 Mo at 2.822, 3 Mo at 2.839, 1 Mo at 2.931, 2 Mo at 3.198, 2 Mo at 3.290, 1 Mo at 3.301", "move_off_the_site_ang": 0.17, "bader_charge_e": 0.5, "segregation_on_the_coarser_mesh_eV": -0.601}}, {"height_ang": -2.61, "segregation_energy_eV": {"r2SCAN": -0.116}, "r2SCAN": {"without_the_guest": {"neighbours_ang": "2 Mo at 2.711, 1 Mo at 2.719, 2 Mo at 2.729, 2 Mo at 2.734, 1 Mo at 2.762, 4 Mo at 3.143, 1 Mo at 3.150, 1 Mo at 3.186", "bader_charge_e": 0.01}, "neighbours_ang": "2 Mo at 2.740, 1 Mo at 2.763, 1 Mo at 2.769, 1 Mo at 2.786, 2 Mo at 2.824, 1 Mo at 2.835, 2 Mo at 3.235, 2 Mo at 3.247, 1 Mo at 3.257, 1 Mo at 3.277", "move_off_the_site_ang": 0.06, "bader_charge_e": 0.39, "segregation_on_the_coarser_mesh_eV": -0.114}}, {"height_ang": -7.75, "segregation_energy_eV": {"r2SCAN": -0.012}, "r2SCAN": {"without_the_guest": {"neighbours_ang": "7 Mo at 2.728, 1 Mo at 2.735, 6 Mo at 3.150", "bader_charge_e": 0.0}, "neighbours_ang": "2 Mo at 2.780, 4 Mo at 2.790, 1 Mo at 2.798, 1 Mo at 2.803, 5 Mo at 3.237, 1 Mo at 3.242", "move_off_the_site_ang": 0.0, "bader_charge_e": 0.42, "segregation_on_the_coarser_mesh_eV": 0.004}}, {"height_ang": -9.04, "role": "the reference", "stands_at_eV": 0.0, "r2SCAN": {"without_the_guest": {"neighbours_ang": "8 Mo at 2.728, 6 Mo at 3.150", "bader_charge_e": 0.0}, "neighbours_ang": "2 Mo at 2.778, 4 Mo at 2.788, 2 Mo at 2.798, 6 Mo at 3.237", "move_off_the_site_ang": 0.0, "bader_charge_e": 0.42}}], "relaxation_volume_at_the_reference_from_the_cell's_pressure_r2SCAN_ang3": 8.8, "clean_fault_r2SCAN": {"energy_mJ_per_m2": 637, "expansion_along_the_normal_ang": 0.07, "volume_for_each_site_ang3": 15.7}, "perfect_crystal_r2SCAN": {"space_group": "Im-3m (229)", "unstrained_cell_to_which_the_indices_refer": {"a_ang": 3.151, "b_ang": 3.151, "c_ang": 3.151, "alpha": 90.0, "beta": 90.0, "gamma": 90.0}, "bulk_modulus_at_fixed_shape_and_sites_GPa": 272}, "structures_r2SCAN": {"about": "The atoms are those nearest the guest, in Å from it, with z along the fault's normal.", "cell_ang": [[0.0, -8.912, 0.0], [8.186, 4.456, 0.0], [0.0, 0.0, 36.151]], "at_a_height_of_0.0_ang": ["La 0.000 0.000 0.000", "Mo -2.820 0.000 0.000", "Mo 2.837 0.000 0.000", "Mo -0.918 0.000 -2.702", "Mo -0.918 0.000 2.702", "Mo 0.970 -2.287 -1.427", "Mo 0.970 -2.287 1.427", "Mo 0.970 2.287 -1.427", "Mo 0.970 2.287 1.427", "Mo -1.844 2.265 -1.398", "Mo -1.844 2.265 1.398", "Mo -1.844 -2.265 -1.398", "Mo -1.844 -2.265 1.398", "Mo 1.863 0.000 -2.693", "Mo 1.863 0.000 2.693", "Mo -0.016 -4.456 0.000", "Mo -3.644 0.000 -2.634", "Mo -3.644 0.000 2.634", "Mo 3.662 -2.225 -1.379", "Mo 3.662 -2.225 1.379", "Mo 3.662 2.225 -1.379", "Mo 3.662 2.225 1.379", "Mo 0.029 -2.236 -3.934", "Mo 0.029 -2.236 3.934", "Mo 0.029 2.236 -3.934", "Mo 0.029 2.236 3.934"], "at_the_reference": ["La 0.000 0.000 0.000", "Mo 2.778 0.000 -0.001", "Mo -2.778 0.000 0.001", "Mo -0.924 2.277 1.317", "Mo 0.924 2.277 -1.317", "Mo -0.924 -2.277 1.317", "Mo 0.924 -2.277 -1.317", "Mo -0.930 0.000 -2.639", "Mo 0.930 0.000 2.639", "Mo -1.872 2.280 -1.330", "Mo 1.872 2.280 1.330", "Mo -1.872 -2.280 -1.330", "Mo 1.872 -2.280 1.330", "Mo -1.856 0.000 2.655", "Mo 1.856 0.000 -2.655", "Mo -3.632 -2.229 1.303", "Mo 3.632 2.229 -1.303", "Mo 0.000 -4.456 0.000", "Mo -3.632 2.229 1.303", "Mo 3.632 -2.229 -1.303", "Mo 3.652 0.000 2.593", "Mo -3.652 0.000 -2.593", "Mo 0.007 2.237 3.891", "Mo -0.007 2.237 -3.891", "Mo 0.007 -2.237 3.891", "Mo -0.007 -2.237 -3.891"]}, "run_times": ["r²SCAN relaxation of the perfect crystal, in the DFT code (1 atoms): 13 s on 8 vCPUs (AMD EPYC).", "a search of a boundary's structures on the learned potential PET-MAD (28 atoms): 36 s on 16 vCPUs (Intel Xeon).", "r²SCAN relaxation of a fault, with single points of it and of the perfect crystal, in the DFT code, in which at least one calculation stopped for want of memory (28 atoms): 1,728 s on 16 vCPUs (AMD EPYC).", "a search of a guest's sites and forms on the learned potential PET-MAD (168 atoms): 73 s on 16 vCPUs (AMD EPYC).", "r²SCAN runs of the wide cell without a guest, in the DFT code, 2 runs (168 atoms): 194 to 1,948 s each on 16 vCPUs (AMD EPYC).", "r²SCAN relaxation and single point of a guest at one site, in the DFT code, 5 runs (168 atoms): 2,091 to 2,533 s each on 32 vCPUs (AMD EPYC).", "PBEsol search for the perfect crystal's volume, in the DFT code (1 atoms): 5 s on 8 vCPUs (AMD EPYC).", "PBEsol single points on r²SCAN's structures, in the DFT code, 3 runs (168 atoms): 975 to 1,544 s each on 16 vCPUs (AMD EPYC, Intel Xeon).", "RPBE search for the perfect crystal's volume, in the DFT code (1 atoms): 6 s on 8 vCPUs (AMD EPYC).", "RPBE single points on r²SCAN's structures, in the DFT code, 3 runs (168 atoms): 1,330 to 1,782 s each on 16 vCPUs (AMD EPYC, Intel Xeon)."]}